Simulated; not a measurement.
{"formula": "Ta2Ru3Ga", "space_group": "P4/mmm", "property": "plasma frequency and Fermi velocity", "method": {"name": "r²SCAN", "program": "The DFT code and BoltzTraP2 26.3.1", "known_error": "In our tests on 28 metals, its plasma frequencies missed the measured ones by 13% in the median and were mostly too high, most of all in the magnets Fe and FeSn, at 1.7 and 2.6 times the measured."}, "notes": ["BoltzTraP2 interpolated the bands from 720 irreducible k-points. The sums over the Fermi surface are at 300 K, without spin–orbit coupling. The plasma frequency is Drude's, unscreened. All electrons are taken to have one mean free path λ, which isn't calculated. Correlations that make electrons heavier are left out.", "These are the figures of the magnetic order that is given, and can change much with that order.", "The remaining notes are on the crystal's structure and ground state.", "The magnetic orders were compared without spin–orbit coupling, which is strong on Ru, and can change which is lowest."], "caution": "The crystal's structure or ground state is in some doubt; see the notes after the results.", "values": {"plasma_frequency_eV": 3.75, "rms_fermi_velocity_1e5_m_per_s": 3.74, "resistivity_times_mean_free_path_1e-16_ohm_m2": 14.9, "lowest_plasma_frequency_eV": 0.82, "highest_plasma_frequency_eV": 4.55, "resistivity_times_mean_free_path_along_best_axis_1e-16_ohm_m2": 10.1, "resistivity_times_mean_free_path_along_worst_axis_1e-16_ohm_m2": 221}, "structure": {"cell": {"a": 3.136, "c": 9.151}, "sites": [["Ta", "2g", 0, 0, 0.1737], ["Ru", "1c", 0.5, 0.5, 0], ["Ru", "2h", 0.5, 0.5, 0.3385], ["Ga", "1b", 0, 0, 0.5]], "relaxed_in": "r²SCAN", "starting_structure": "a guess, made by putting other elements into a known structure and scaling its cell"}, "ground_state": {"method": "r²SCAN", "program": "dft", "energy_above_hull_meV_per_atom": 92, "magnetic_order": "antiferromagnetic", "kind_of_order_is_decided_in_this_method": false}, "notes_on_the_results": {"notes": ["The plasma frequency is 4.55 eV in the ab plane and 0.82 along c, with a root mean square of 3.75. On their own k-mesh, these sums have 0.58 states per eV and atom at the Fermi level.", "The resistivity times λ is 10.1 × 10⁻¹⁶ Ω m² in the ab plane and 221 along c, with a harmonic mean of 14.9.", "The remaining notes are on the crystal's structure and ground state.", "The magnetic order is undecided, since the lowest states are too close to rank with confidence. DFT often gives a metal weak moments that the real one lacks, so this one's may not be real."]}, "run_times": {"this_property": ["r²SCAN single point with band energies, 8 runs (12 atoms, 484 k-points, spin-polarised): from 14 s (bands at 63 k-points) to 74 s (bands at 360 k-points) on 16 vCPUs, summing to 5.0 min.", "BoltzTraP2, band interpolation and Boltzmann transport, 4 runs (12 atoms): from 6 s (22 bands, 63 irreducible k-points) to 16 s (24 bands, 720 irreducible k-points) on 4 vCPUs (AMD EPYC), summing to 40 s.", "Together these used 83 vCPU-minutes."]}}